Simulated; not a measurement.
{"material": "amorphous Ge₂₀As₁₆Ga₁₅Se₂₈.₄S₂₀.₆", "family": "chalcogenide glasses", "design": {"Ge": 20, "As": 16, "Sb": 0, "Si": 0, "Ga": 15, "chalcogens": {"Se": 58, "S": 42}}, "nominal_atomic_percent": {"Ge": 20, "As": 16, "Ga": 15, "Se": 28.42, "S": 20.58}, "method": "One small cell of this glass, which a learned potential quenched from the melt. r²SCAN-D3 in the DFT code relaxed the atoms without spin, in a cell whose volume the potential had set, and HSE06 was run on the result. A gap lies between a cell's highest filled and lowest empty levels at Γ. The gap without tail states leaves about four orbitals per hundred atoms out of each band. The formation energy is from the elements' crystals, with no correction. The quench is many orders of magnitude faster than any real melt's, and the glass has no hydrogen or pores, so a deposited film may be denser or lighter. This composition may crystallise or unmix when it is really melted. In tests r²SCAN-D3 lowered the potential's resting cells by 20 to 75 meV/atom, so the potential's structures are approximate.", "check_against_measurements": "None of these values has been checked against measurements.", "atoms_in_the_cell": {"As": 12, "Ga": 12, "Ge": 16, "S": 16, "Se": 22}, "shows_crystalline_order": false, "formation_energy_ev_per_atom": -0.284, "r2scan_gap_ev": 0.852, "r2scan_gap_without_tail_states_ev": 1.76, "hse06_gap_ev": 1.266, "hse06_gap_without_tail_states_ev": 2.234, "relaxation": {"converged": true, "steps": 13, "energy_change_ev": -3.043, "largest_force_left_ev_per_angstrom": 0.054}, "structure_from_the_learned_potential": {"cubic_cell_side_angstrom": 12.65, "positions_angstrom": {"As": [[8.309, 10.57, 8.312], [3.252, 6.692, 0.976], [8.05, 0.33, 7.781], [10.684, 4.256, 10.56], [9.69, 1.78, 0.051], [6.246, 8.356, 6.623], [6.363, 12.474, 5.953], [6.631, 0.584, 9.76], [8.638, 0.148, 1.528], [8.833, 10.977, 12.459], [10.29, 12.559, 11.186], [4.686, 2.086, 9.381]], "Ga": [[3.79, 5.68, 3.23], [1.418, 0.419, 4.762], [3.14, 12.352, 1.224], [7.154, 5.192, 8.072], [7.744, 2.27, 11.217], [11.522, 2.897, 4.31], [6.343, 1.364, 1.729], [4.389, 1.774, 11.774], [1.798, 6.068, 9.314], [11.033, 4.973, 1.308], [11.27, 10.438, 6.353], [1.062, 0.536, 10.798]], "Ge": [[0.747, 9.18, 4.069], [11.194, 6.328, 9.157], [1.494, 5.478, 12.294], [11.078, 6.027, 4.33], [10.322, 8.555, 1.422], [4.703, 1.887, 3.524], [3.298, 0.496, 8.212], [5.052, 5.947, 12.055], [5.003, 7.653, 10.135], [10.61, 12.147, 3.083], [7.25, 10.96, 10.571], [4.358, 6.831, 6.779], [6.616, 7.729, 2.387], [0.136, 2.67, 7.579], [7.54, 6.806, 5.248], [3.942, 9.084, 0.758]], "S": [[3.396, 12.604, 3.54], [2.149, 10.381, 0.774], [2.172, 11.762, 9.48], [0.282, 4.625, 4.387], [8.633, 5.258, 6.32], [11.682, 10.238, 2.501], [5.242, 12.532, 0.247], [5.001, 4.806, 7.383], [12.255, 1.803, 9.555], [11.917, 6.961, 2.17], [5.184, 9.419, 2.623], [2.077, 1.816, 6.613], [12.437, 1.029, 3.182], [2.728, 4.512, 10.64], [2.286, 1.534, 12.609], [10.985, 2.196, 6.413]], "Se": [[7.045, 7.229, 0.163], [9.712, 3.833, 2.994], [9.6, 5.603, 12.176], [6.24, 5.573, 3.51], [0.336, 5.136, 7.652], [2.976, 3.449, 3.216], [7.148, 7.515, 8.849], [4.518, 11.431, 7.088], [5.69, 2.102, 5.705], [0.947, 11.022, 5.907], [6.031, 3.353, 0.043], [12.296, 11.832, 12.189], [0.231, 3.73, 0.599], [9.649, 11.702, 5.173], [0.28, 7.161, 10.936], [10.65, 10.444, 8.688], [11.905, 8.156, 5.768], [8.627, 8.264, 3.584], [5.084, 9.847, 11.16], [2.83, 6.922, 5.02], [3.096, 7.971, 8.532], [8.619, 3.635, 9.346]]}}, "structure_relaxed_by_dft": {"cubic_cell_side_angstrom": 12.65, "positions_angstrom": {"As": [[8.288, 10.641, 7.93], [3.353, 6.739, 1.168], [8.186, 0.458, 7.492], [10.952, 3.98, 11.278], [9.568, 1.593, 12.642], [6.15, 8.358, 6.84], [6.52, 12.515, 5.715], [6.816, 0.711, 9.555], [8.354, 12.484, 1.233], [8.704, 10.878, 11.994], [10.113, 12.602, 10.854], [4.717, 1.884, 9.306]], "Ga": [[3.89, 5.589, 3.321], [1.558, 0.495, 4.844], [2.849, 12.25, 1.207], [7.111, 5.123, 8.156], [7.773, 2.389, 11.182], [11.643, 3.003, 4.439], [6.229, 0.985, 1.401], [4.241, 1.366, 11.627], [1.794, 5.915, 9.495], [10.71, 5.027, 1.626], [11.309, 10.466, 6.242], [0.953, 0.281, 10.73]], "Ge": [[1.022, 9.267, 4.04], [11.216, 6.022, 9.853], [1.651, 5.536, 12.508], [11.118, 6.256, 4.613], [10.311, 8.761, 1.765], [4.839, 1.741, 3.302], [3.346, 0.334, 8.071], [5.272, 6.059, 12.198], [4.895, 7.912, 10.347], [10.809, 12.421, 2.889], [7.158, 11.021, 10.12], [4.375, 6.679, 6.864], [6.574, 8.075, 2.466], [0.296, 2.713, 7.701], [7.462, 6.896, 5.339], [3.956, 9.248, 0.676]], "S": [[3.402, 12.564, 3.469], [1.916, 10.271, 0.981], [1.924, 11.692, 9.142], [0.293, 4.809, 4.465], [8.587, 5.394, 6.408], [11.787, 10.223, 2.744], [4.948, 12.137, 0.186], [4.958, 4.673, 7.576], [0.134, 2.21, 9.826], [11.709, 6.994, 2.349], [4.894, 9.361, 2.938], [2.247, 1.926, 6.643], [0.148, 1.306, 3.343], [2.86, 4.534, 10.884], [2.131, 1.334, 12.508], [11.207, 2.141, 6.548]], "Se": [[7.062, 7.81, 0.224], [9.697, 3.476, 3.11], [9.39, 5.528, 12.353], [6.363, 5.801, 3.407], [0.283, 5.15, 7.822], [3.168, 3.364, 2.921], [7.014, 7.494, 8.949], [4.449, 11.534, 6.58], [5.83, 2.125, 5.427], [1.061, 11.06, 5.891], [5.853, 2.973, 12.611], [12.036, 11.594, 11.868], [12.625, 3.885, 0.49], [9.749, 11.811, 5.084], [0.438, 7.177, 11.188], [10.568, 10.272, 8.523], [12.241, 8.202, 5.834], [8.476, 8.577, 3.884], [4.936, 10.266, 10.036], [2.859, 6.759, 5.125], [3.053, 7.772, 8.597], [8.586, 3.726, 9.341]]}}, "run_times": ["a learned potential's quench at 0.5 K/ps in LAMMPS, 4 melts to a run, 4 runs (399 to 401 atoms): 6,656 to 9,335 s each on 4 vCPUs (AMD EPYC).", "a learned potential's quench of 6 small cells in LAMMPS (78 atoms): 418 s on 4 vCPUs (AMD EPYC).", "r²SCAN-D3 relaxation, 6 runs (78 to 82 atoms): 167 to 214 s each on 16 vCPUs (Intel Xeon).", "r²SCAN-D3 single point, 6 runs (78 to 82 atoms): 11 to 20 s each on 16 vCPUs (Intel Xeon).", "HSE06 single point, 6 runs (78 to 82 atoms): 41 to 56 s each on 16 vCPUs (Intel Xeon)."]}